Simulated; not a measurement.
{"formula": "Ca3ScRhO6", "space_group": "R-3c", "property": "Bader charges", "method": {"name": "r²SCAN, with Bader's analysis of the density", "program": "our DFT code", "known_error": "In our tests on over 100 crystals, our DFT code's and VASP's mean charges of an element differed by 0.01 e in the median, and by about 0.3 e at most, in perchlorates, where our DFT code's match a calculation with all the electrons."}, "notes": ["A Bader charge is not an oxidation state: in a salt it's usually smaller, and in an alloy it also counts how the atoms share the space.", "Our own script averages the atoms' charges, and gives any maximum of the density on a bond between two like atoms of a non-metal or metalloid to those atoms.", "The remaining notes are on the crystal's structure and ground state.", "In our tests on compounds of Rh, Ir, Pd, Pt or Au with oxygen or a halogen, the gap in r²SCAN was typically 30 to 50% narrower than HSE06's, which may itself be too wide."], "structure": {"cell": {"a": 9.237, "c": 10.813}, "sites": [["Ca", "18e", 0.3682, 0, 0.25], ["Sc", "6a", 0, 0, 0.25], ["Rh", "6b", 0, 0, 0], ["O", "36f", 0.0227, 0.1821, 0.382]], "relaxed_in": "r²SCAN", "starting_structure": "a guess, made by putting other elements into another crystal's structure, and relaxing or resizing it with learned potentials"}, "values": {"mean_charges_e": {"Ca": 1.58, "Sc": 1.99, "Rh": 1.21, "O": -1.32}, "mean_basin_volumes_Å3": {"Ca": 11.5, "Sc": 8.8, "Rh": 11.0, "O": 13.1}}, "ground_state": {"method": "r²SCAN", "program": "our DFT code", "energy_above_hull_meV_per_atom": 0, "magnetic_order": "none"}, "run_times": {"this_property": ["Our DFT code, r²SCAN single point with Bader charges (22 atoms, 175 k-points): 26 s on 4 vCPUs (AMD EPYC)."]}}